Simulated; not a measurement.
{"material": "F-43m AlP(110) on P-3m1 HfS₂(0001)", "family": "junctions of semiconductors and insulators", "design": {"substrate": "HfS2", "film": "AlP", "fit": 1}, "method": "One abrupt interface between two stoichiometric slabs in vacuum, at 0 K, with the film strained to the substrate. Indices are on the axes of each space group's standard setting. Each crystal was relaxed beforehand in r²SCAN+rVV10 in VASP. The learned potential PET-MAD ranked its faces and endings, and with D3 chose the arrangement, and but for magnetic metals and some other magnets set the film's thinning and inner displacements and each slab's far face, which DFT holds as they are. r²SCAN+rVV10 in our DFT code (PAW, 480 eV, dipole correction) relaxed up to 6 Å on each side of the interface, and the same atoms of each slab alone, for up to three pairs of endings. The values are those of the pair with the highest work of separation less the cost of its two cuts, which is the potential's less what the bare slabs gain in DFT. Band edges are those of the unstrained bulk crystals in HSE06, plus any spin–orbit shift from r²SCAN in VASP, lined up by the atoms' potentials in each slab's middle, and followed to the interface along any field there.", "check_against_measurements": {"summary": "The valence offsets were compared with published measurements on 103 pairs, whatever face was measured, and the conduction offsets on 40, many of them derived from measured gaps. They were 0.91 and 0.93 eV off (root mean square). Half of the valence offsets were within 0.38 eV, but 19 missed by over 1 eV, and the worst by 3.9 eV. Sorted afterwards, those with a face that is said to be made neutral by a partly filled plane, or with a warning of a field, did no better than predicting no change, and those with a gap of over 6 eV were about 1.2 eV off. The work and the dipole are unchecked. About a fifth of the library was added after this comparison: most of its magnets, ordered alloys and semimetals, every crystal of over 24 atoms, and those with Pr, Nd or a noble gas.", "properties": {"valence offset": {"bar": "missed, with a mean error in a change of 0.92 eV, against a bar of 0.35 and 1.76 for predicting no change", "least_change_taken_as_resolved": "0.95 eV"}, "conduction offset": {"bar": "missed, with a mean error in a change of 0.70 eV, against a bar of 0.35 and 1.42 for predicting no change", "least_change_taken_as_resolved": "0.95 eV"}}}, "known_limit": "Our DFT code often warns that a k-mesh, which is shifted off Γ, lacks the crystal's symmetry. For 107 bulk crystals with that warning, the HSE06 gaps were within 0.1 eV of VASP's. Its effect on the slabs is untested.", "warnings": ["Nothing tests how far the two crystals would react in time, or whether this interface could be grown. Other faces, endings or oxygen contents can give very different values."], "substrate": {"formula": "HfS2", "space_group": "P-3m1", "lattice_lengths_A": [3.63, 3.63, 5.885], "face": "(0001)", "cells_in_the_ending": 1, "outer_planes_before_relaxing": "S, Hf at 1.4 Å, S at 2.9 Å", "on_the_relaxed_bare_face": "each element's outermost atom lies at a depth of 0.0 Å for S and 1.4 Å for Hf", "hse06_gap_eV": 1.85, "r2scan_rvv10_gap_without_spin_orbit_coupling_eV": 1.33, "spin_orbit_coupling_included": true, "bare_ionisation_energy_eV": 6.81, "bare_electron_affinity_eV": 4.96}, "film": {"formula": "AlP", "space_group": "F-43m", "lattice_lengths_A": [5.464, 5.464, 5.464], "face": "(110)", "cells_in_the_ending": 1, "outer_planes_before_relaxing": "AlP, AlP at 1.9 Å", "on_the_relaxed_bare_face": "each element's outermost atom lies at a depth of 0.0 Å for P and 0.6 Å for Al", "note": "The lattice lengths are the unstrained crystal's, and the bare levels the strained film's.", "hse06_gap_eV": 2.27, "r2scan_rvv10_gap_without_spin_orbit_coupling_eV": 1.86, "spin_orbit_coupling_included": false, "bare_ionisation_energy_eV": 6.26, "bare_electron_affinity_eV": 3.99}, "fit": "6 cells of AlP(110) on 11 of HfS₂(0001), with [1-1-1] along [5-4-10], in 125.5 Å² and 252 atoms; the film is strained by +2.8% and −3.6% in the plane and +0.1% along its normal", "values": {"valence_offset_eV": 0.51, "conduction_offset_eV": 0.93, "work_of_separation_J_per_m2": 0.22, "shortest_distance_across_A": 3.29, "interface_dipole_eV": -0.04, "alignment": "staggered (type II), with the lower conduction edge in HfS₂ and the higher valence edge in AlP"}, "standard_errors": {}, "definitions": {"valence_offset_eV": "The film's valence edge less the substrate's.", "conduction_offset_eV": "The film's conduction edge less the substrate's.", "work_of_separation_J_per_m2": "The energy to part the interface into two relaxed slabs, with the film still strained.", "shortest_distance_across_A": "The shortest distance between an atom of the substrate and one of the film.", "interface_dipole_eV": "How far joining raises the film's levels against the substrate's, from where a common vacuum level puts them."}, "search": ["the learned potential PET-MAD, with D3's dispersion, relaxed 32 placings, and has a work of separation of 0.21 J/m² for this one", "HfS₂ ends, before relaxing and in one cell of its face, in S, Hf at 1.4 Å, S at 2.9 Å", "AlP ends, before relaxing and in one cell of its face, in AlP, AlP at 1.9 Å"], "other_endings": [], "bonding": "shortest distance across 3.29 Å (P–S, the film's atom first); contacts within 1.17 times their covalent radii and 0.7 Å of both atoms' shortest: none", "structure": {"cell_A": [[-1.815, 9.431, 0.0], [-12.704, -3.144, 0.0], [0.0, 0.0, 56.0]], "symbols": "S Hf S S Hf S S Hf S S Hf S S Hf S S Hf S S Hf S S Hf S S Hf S S Hf S S Hf S S Hf S S Hf S S Hf S S Hf S S Hf S S Hf S S Hf S S Hf S S Hf S S Hf S S Hf S S Hf S S Hf S S Hf S S Hf S S Hf S S Hf S S Hf S S Hf S S Hf S S Hf S S Hf S S Hf S S Hf S S Hf S S Hf S S Hf S S Hf S S Hf S S Hf S S Hf S S Hf S S Hf S Al P Al P Al P Al P Al P Al P Al P Al P Al P Al P Al P Al P Al P Al P Al P Al P Al P Al P Al P Al P Al P Al P Al P Al P Al P Al P Al P Al P Al P Al P Al P Al P Al P Al P Al P Al P Al P Al P Al P Al P Al P Al P Al P Al P Al P Al P Al P Al P Al P Al P Al P Al P Al P Al P Al P Al P Al P Al P Al P Al P", "substrate_atoms": 132, "positions_from_the_learned_potential_A": [[-9.08, 1.04, 7.31], [-10.89, -0.01, 8.74], [-10.89, 2.09, 10.18], [-9.07, 1.05, 13.19], [-10.89, 0.0, 14.63], [-10.89, 2.1, 16.06], [-9.07, 1.05, 19.08], [-10.89, 0.0, 20.51], [-10.89, 2.1, 21.95], [-9.05, 1.07, 24.93], [-10.9, 0.02, 26.32], [-10.9, 2.11, 27.76], [-10.89, 4.18, 7.31], [-12.71, 3.13, 8.74], [-12.71, 5.23, 10.18], [-10.89, 4.19, 13.19], [-12.7, 3.14, 14.63], [-12.7, 5.24, 16.06], [-10.89, 4.19, 19.08], [-12.7, 3.14, 20.51], [-12.7, 5.24, 21.95], [-10.89, 4.21, 24.91], [-12.71, 3.16, 26.33], [-12.7, 5.25, 27.79], [-5.45, 1.04, 7.31], [-7.27, -0.01, 8.74], [-7.26, 2.09, 10.18], [-5.44, 1.05, 13.19], [-7.26, -0.0, 14.63], [-7.26, 2.1, 16.06], [-5.44, 1.05, 19.08], [-7.26, -0.0, 20.51], [-7.26, 2.1, 21.95], [-5.44, 1.07, 24.99], [-7.27, 0.02, 26.4], [-7.29, 2.12, 27.85], [-7.26, 4.18, 7.31], [-9.08, 3.13, 8.74], [-9.08, 5.23, 10.18], [-7.26, 4.19, 13.19], [-9.07, 3.14, 14.63], [-9.07, 5.24, 16.06], [-7.26, 4.19, 19.08], [-9.07, 3.14, 20.51], [-9.07, 5.24, 21.95], [-7.24, 4.22, 24.98], [-9.08, 3.17, 26.36], [-9.12, 5.26, 27.81], [-9.08, 7.33, 7.31], [-10.89, 6.27, 8.74], [-9.08, -1.06, 10.18], [-9.07, 7.33, 13.19], [-10.89, 6.29, 14.63], [-9.07, -1.05, 16.06], [-9.07, 7.33, 19.08], [-10.89, 6.29, 20.51], [-9.07, -1.05, 21.95], [-9.04, 7.36, 24.96], [-10.9, 6.31, 26.33], [-9.11, -1.03, 27.76], [-1.82, 1.04, 7.31], [-3.64, -0.01, 8.74], [-3.63, 2.09, 10.18], [-1.81, 1.05, 13.19], [-3.63, -0.0, 14.63], [-3.63, 2.1, 16.06], [-1.81, 1.05, 19.08], [-3.63, -0.0, 20.51], [-3.63, 2.1, 21.95], [-1.84, 1.05, 24.96], [-3.63, 0.0, 26.41], [-3.61, 2.11, 27.84], [-3.63, 4.18, 7.31], [-5.45, 3.13, 8.74], [-5.45, 5.23, 10.18], [-3.63, 4.19, 13.19], [-5.44, 3.14, 14.63], [-5.44, 5.24, 16.06], [-3.63, 4.19, 19.08], [-5.44, 3.14, 20.51], [-5.44, 5.24, 21.95], [-3.65, 4.2, 24.97], [-5.45, 3.15, 26.43], [-5.43, 5.26, 27.87], [-5.45, 7.33, 7.31], [-7.27, 6.27, 8.74], [-5.45, -1.06, 10.18], [-5.44, 7.33, 13.19], [-7.26, 6.29, 14.63], [-5.44, -1.05, 16.06], [-5.44, 7.33, 19.08], [-7.26, 6.29, 20.51], [-5.44, -1.05, 21.95], [-5.46, 7.34, 24.98], [-7.27, 6.3, 26.43], [-5.46, -1.03, 27.88], [-10.89, -2.1, 7.31], [-1.82, 9.42, 8.74], [-12.71, -1.06, 10.18], [-10.89, -2.1, 13.19], [0.0, 0.0, 14.63], [-12.7, -1.05, 16.06], [-10.89, -2.1, 19.08], [0.0, 0.0, 20.51], [-12.7, -1.05, 21.95], [-10.91, -2.09, 24.91], [-0.01, 0.01, 26.37], [-12.69, -1.03, 27.81], [-12.71, 1.04, 7.31], [-1.82, 3.13, 8.74], [-1.82, 5.23, 10.18], [-12.7, 1.05, 13.19], [-1.81, 3.14, 14.63], [-1.81, 5.24, 16.06], [-12.7, 1.05, 19.08], [-1.81, 3.14, 20.51], [-1.81, 5.24, 21.95], [-12.73, 1.06, 24.91], [-1.82, 3.15, 26.38], [-1.79, 5.25, 27.81], [-1.82, 7.33, 7.31], [-3.64, 6.27, 8.74], [-3.63, 8.38, 10.18], [-1.81, 7.33, 13.19], [-3.63, 6.29, 14.63], [-3.63, 8.38, 16.06], [-1.81, 7.33, 19.08], [-3.63, 6.29, 20.51], [-3.63, 8.38, 21.95], [-1.84, 7.35, 24.93], [-3.63, 6.29, 26.39], [-3.61, 8.39, 27.82], [-12.25, 0.13, 48.07], [-11.66, -2.01, 48.69], [-12.43, -2.97, 46.67], [-11.11, 1.5, 46.57], [-11.98, 0.42, 44.63], [-11.57, -1.93, 44.67], [-12.42, -2.97, 42.73], [-11.11, 1.49, 42.73], [-11.97, 0.43, 40.79], [-11.56, -1.91, 40.79], [-12.42, -2.97, 38.86], [-11.11, 1.49, 38.86], [-11.97, 0.43, 36.93], [-11.56, -1.91, 36.93], [-12.43, -2.99, 35.02], [-11.12, 1.48, 34.99], [-11.97, 0.44, 33.0], [-11.55, -1.91, 33.08], [-1.8, 9.3, 31.57], [-11.22, 1.37, 30.98], [-5.9, 1.7, 48.07], [-5.31, -0.44, 48.69], [-6.07, -1.39, 46.67], [-4.76, 3.07, 46.57], [-5.62, 1.99, 44.63], [-5.22, -0.36, 44.67], [-6.07, -1.4, 42.73], [-4.75, 3.07, 42.73], [-5.62, 2.0, 40.79], [-5.21, -0.34, 40.79], [-6.07, -1.4, 38.86], [-4.75, 3.07, 38.86], [-5.62, 2.0, 36.93], [-5.21, -0.34, 36.93], [-6.07, -1.41, 35.01], [-4.77, 3.05, 34.99], [-5.62, 2.02, 32.99], [-5.21, -0.33, 33.07], [-8.14, 7.73, 31.54], [-4.86, 2.96, 30.98], [-2.27, 5.89, 48.07], [-1.68, 3.75, 48.69], [-2.44, 2.8, 46.67], [-13.83, 4.12, 46.57], [-1.99, 6.18, 44.63], [-1.59, 3.83, 44.67], [-2.44, 2.79, 42.73], [-13.83, 4.11, 42.73], [-1.99, 6.2, 40.79], [-1.58, 3.85, 40.79], [-2.44, 2.79, 38.86], [-13.83, 4.11, 38.86], [-1.99, 6.2, 36.93], [-1.58, 3.85, 36.93], [-2.45, 2.78, 35.02], [-13.84, 4.1, 34.98], [-1.99, 6.21, 32.98], [-1.58, 3.86, 33.09], [-2.71, 2.5, 31.57], [-13.94, 4.01, 30.96], [-8.62, 4.32, 48.07], [-8.03, 2.18, 48.69], [-8.8, 1.23, 46.67], [-7.48, 5.69, 46.57], [-8.35, 4.61, 44.63], [-7.94, 2.26, 44.67], [-8.79, 1.22, 42.73], [-7.48, 5.69, 42.73], [-8.34, 4.62, 40.79], [-7.93, 2.28, 40.79], [-8.79, 1.22, 38.86], [-7.48, 5.69, 38.86], [-8.34, 4.62, 36.93], [-7.93, 2.28, 36.93], [-8.8, 1.21, 35.02], [-7.49, 5.67, 34.99], [-8.34, 4.63, 32.99], [-7.94, 2.28, 33.08], [-9.07, 0.91, 31.57], [-7.58, 5.57, 30.97], [-4.99, 8.51, 48.07], [-4.4, 6.37, 48.69], [-5.17, 5.42, 46.67], [-2.04, 0.45, 46.57], [-2.9, -0.63, 44.63], [-4.31, 6.45, 44.67], [-5.16, 5.41, 42.73], [-2.03, 0.45, 42.73], [-2.9, -0.61, 40.79], [-4.3, 6.47, 40.79], [-5.16, 5.41, 38.86], [-2.03, 0.45, 38.86], [-2.9, -0.61, 36.93], [-4.3, 6.47, 36.93], [-5.17, 5.4, 35.01], [-2.04, 0.43, 34.98], [-2.89, -0.6, 32.98], [-4.31, 6.48, 33.07], [-5.43, 5.11, 31.55], [-2.13, 0.36, 30.97], [-11.34, 6.94, 48.07], [-10.76, 4.8, 48.69], [-11.52, 3.84, 46.67], [-8.39, -1.12, 46.57], [-9.25, -2.2, 44.63], [-10.67, 4.88, 44.67], [-11.52, 3.84, 42.73], [-8.38, -1.13, 42.73], [-9.25, -2.19, 40.79], [-10.65, 4.9, 40.79], [-11.52, 3.84, 38.86], [-8.38, -1.13, 38.86], [-9.25, -2.19, 36.93], [-10.65, 4.9, 36.93], [-11.52, 3.83, 35.02], [-8.39, -1.14, 34.99], [-9.24, -2.18, 33.0], [-10.66, 4.9, 33.08], [-11.79, 3.53, 31.57], [-8.48, -1.24, 30.99]], "relaxed_positions_A": [[-9.08, 1.04, 7.31], [-10.89, -0.01, 8.74], [-10.89, 2.09, 10.18], [-9.07, 1.05, 13.19], [-10.89, 0.0, 14.63], [-10.89, 2.1, 16.06], [-9.07, 1.05, 19.08], [-10.89, 0.0, 20.51], [-10.89, 2.1, 21.95], [-9.06, 1.07, 24.92], [-10.89, 0.01, 26.33], [-10.9, 2.11, 27.76], [-10.89, 4.18, 7.31], [-12.71, 3.13, 8.74], [-12.71, 5.23, 10.18], [-10.89, 4.19, 13.19], [-12.7, 3.14, 14.63], [-12.7, 5.24, 16.06], [-10.89, 4.19, 19.08], [-12.7, 3.14, 20.51], [-12.7, 5.24, 21.95], [-10.89, 4.21, 24.9], [-12.71, 3.15, 26.34], [-12.7, 5.25, 27.79], [-5.45, 1.04, 7.31], [-7.27, -0.01, 8.74], [-7.26, 2.09, 10.18], [-5.44, 1.05, 13.19], [-7.26, 0.0, 14.63], [-7.26, 2.1, 16.06], [-5.44, 1.05, 19.08], [-7.26, 0.0, 20.51], [-7.26, 2.1, 21.95], [-5.44, 1.06, 24.98], [-7.27, 0.02, 26.39], [-7.29, 2.11, 27.85], [-7.26, 4.18, 7.31], [-9.08, 3.13, 8.74], [-9.08, 5.23, 10.18], [-7.26, 4.19, 13.19], [-9.07, 3.14, 14.63], [-9.07, 5.24, 16.06], [-7.26, 4.19, 19.08], [-9.07, 3.14, 20.51], [-9.07, 5.24, 21.95], [-7.24, 4.21, 24.97], [-9.08, 3.17, 26.36], [-9.11, 5.25, 27.81], [-9.08, 7.33, 7.31], [-10.89, 6.27, 8.74], [-9.08, -1.06, 10.18], [-9.07, 7.33, 13.19], [-10.89, 6.29, 14.63], [-9.07, -1.05, 16.06], [-9.07, 7.33, 19.08], [-10.89, 6.29, 20.51], [-9.07, -1.05, 21.95], [-9.05, 7.36, 24.95], [-10.89, 6.31, 26.33], [-9.1, -1.04, 27.77], [-1.82, 1.04, 7.31], [-3.64, -0.01, 8.74], [-3.63, 2.09, 10.18], [-1.81, 1.05, 13.19], [-3.63, 0.0, 14.63], [-3.63, 2.1, 16.06], [-1.81, 1.05, 19.08], [-3.63, 0.0, 20.51], [-3.63, 2.1, 21.95], [-1.83, 1.05, 24.95], [-3.62, 0.01, 26.41], [-3.61, 2.1, 27.84], [-3.63, 4.18, 7.31], [-5.45, 3.13, 8.74], [-5.45, 5.23, 10.18], [-3.63, 4.19, 13.19], [-5.44, 3.14, 14.63], [-5.44, 5.24, 16.06], [-3.63, 4.19, 19.08], [-5.44, 3.14, 20.51], [-5.44, 5.24, 21.95], [-3.65, 4.2, 24.96], [-5.45, 3.15, 26.43], [-5.44, 5.26, 27.86], [-5.45, 7.33, 7.31], [-7.27, 6.27, 8.74], [-5.45, -1.06, 10.18], [-5.44, 7.33, 13.19], [-7.26, 6.29, 14.63], [-5.44, -1.05, 16.06], [-5.44, 7.33, 19.08], [-7.26, 6.29, 20.51], [-5.44, -1.05, 21.95], [-5.46, 7.34, 24.97], [-7.27, 6.3, 26.42], [-5.46, -1.03, 27.87], [-10.89, -2.1, 7.31], [-1.82, 9.42, 8.74], [-12.71, -1.06, 10.18], [-10.89, -2.1, 13.19], [0.0, 0.0, 14.63], [-12.7, -1.05, 16.06], [-10.89, -2.1, 19.08], [0.0, 0.0, 20.51], [-12.7, -1.05, 21.95], [-10.91, -2.09, 24.9], [-0.01, 0.01, 26.37], [-12.69, -1.04, 27.81], [-12.71, 1.04, 7.31], [-1.82, 3.13, 8.74], [-1.82, 5.23, 10.18], [-12.7, 1.05, 13.19], [-1.81, 3.14, 14.63], [-1.81, 5.24, 16.06], [-12.7, 1.05, 19.08], [-1.81, 3.14, 20.51], [-1.81, 5.24, 21.95], [-12.73, 1.05, 24.91], [-1.82, 3.15, 26.38], [-1.8, 5.25, 27.82], [-1.82, 7.33, 7.31], [-3.64, 6.27, 8.74], [-3.63, 8.38, 10.18], [-1.81, 7.33, 13.19], [-3.63, 6.29, 14.63], [-3.63, 8.38, 16.06], [-1.81, 7.33, 19.08], [-3.63, 6.29, 20.51], [-3.63, 8.38, 21.95], [-1.83, 7.34, 24.93], [-3.62, 6.3, 26.39], [-3.61, 8.39, 27.82], [-12.25, 0.12, 48.09], [-11.67, -2.02, 48.71], [-12.43, -2.97, 46.69], [-11.12, 1.49, 46.59], [-11.98, 0.41, 44.65], [-11.58, -1.94, 44.69], [-12.43, -2.98, 42.75], [-11.11, 1.49, 42.75], [-11.98, 0.43, 40.81], [-11.57, -1.92, 40.81], [-12.43, -2.98, 38.88], [-11.11, 1.49, 38.88], [-11.98, 0.43, 36.95], [-11.57, -1.92, 36.95], [-12.43, -2.99, 35.03], [-11.12, 1.47, 35.0], [-11.97, 0.44, 33.02], [-11.56, -1.91, 33.09], [-1.79, 9.32, 31.57], [-11.22, 1.38, 30.99], [-5.9, 1.69, 48.09], [-5.32, -0.45, 48.71], [-6.08, -1.4, 46.69], [-4.76, 3.06, 46.59], [-5.63, 1.99, 44.65], [-5.23, -0.36, 44.69], [-6.08, -1.41, 42.75], [-4.76, 3.06, 42.75], [-5.62, 2.0, 40.81], [-5.21, -0.35, 40.81], [-6.08, -1.41, 38.88], [-4.76, 3.06, 38.88], [-5.62, 2.0, 36.95], [-5.21, -0.35, 36.95], [-6.08, -1.41, 35.02], [-4.77, 3.05, 35.0], [-5.62, 2.02, 33.0], [-5.21, -0.33, 33.08], [-8.13, 7.74, 31.55], [-4.86, 2.96, 30.98], [-2.27, 5.88, 48.09], [-1.69, 3.74, 48.71], [-2.45, 2.79, 46.69], [-13.84, 4.11, 46.59], [-2.0, 6.18, 44.65], [-1.6, 3.83, 44.69], [-2.45, 2.78, 42.75], [-13.84, 4.11, 42.75], [-1.99, 6.19, 40.81], [-1.58, 3.85, 40.81], [-2.45, 2.78, 38.88], [-13.84, 4.11, 38.88], [-1.99, 6.19, 36.95], [-1.58, 3.85, 36.95], [-2.45, 2.78, 35.03], [-13.85, 4.09, 34.99], [-1.99, 6.21, 33.0], [-1.58, 3.87, 33.09], [-2.7, 2.51, 31.58], [-13.94, 4.02, 30.97], [-8.62, 4.31, 48.09], [-8.04, 2.17, 48.71], [-8.8, 1.22, 46.69], [-7.49, 5.68, 46.59], [-8.35, 4.6, 44.65], [-7.95, 2.26, 44.69], [-8.8, 1.21, 42.75], [-7.48, 5.68, 42.75], [-8.35, 4.62, 40.81], [-7.94, 2.27, 40.81], [-8.8, 1.21, 38.88], [-7.48, 5.68, 38.88], [-8.35, 4.62, 36.95], [-7.94, 2.27, 36.95], [-8.8, 1.2, 35.03], [-7.5, 5.66, 34.99], [-8.34, 4.64, 33.0], [-7.94, 2.29, 33.09], [-9.05, 0.92, 31.57], [-7.58, 5.58, 30.98], [-4.99, 8.5, 48.09], [-4.41, 6.36, 48.71], [-5.17, 5.41, 46.69], [-2.04, 0.44, 46.59], [-2.91, -0.63, 44.65], [-4.32, 6.45, 44.69], [-5.17, 5.4, 42.75], [-2.04, 0.44, 42.75], [-2.9, -0.62, 40.81], [-4.31, 6.47, 40.81], [-5.17, 5.4, 38.88], [-2.04, 0.44, 38.88], [-2.9, -0.62, 36.95], [-4.31, 6.47, 36.95], [-5.17, 5.4, 35.02], [-2.05, 0.42, 34.99], [-2.89, -0.6, 32.99], [-4.31, 6.48, 33.08], [-5.42, 5.12, 31.55], [-2.13, 0.36, 30.98], [-11.35, 6.93, 48.09], [-10.76, 4.79, 48.71], [-11.53, 3.84, 46.69], [-8.39, -1.13, 46.59], [-9.26, -2.21, 44.65], [-10.67, 4.88, 44.69], [-11.52, 3.83, 42.75], [-8.39, -1.13, 42.75], [-9.25, -2.19, 40.81], [-10.66, 4.89, 40.81], [-11.52, 3.83, 38.88], [-8.39, -1.13, 38.88], [-9.25, -2.19, 36.95], [-10.66, 4.89, 36.95], [-11.53, 3.82, 35.03], [-8.4, -1.15, 35.0], [-9.24, -2.18, 33.01], [-10.66, 4.9, 33.09], [-11.78, 3.54, 31.57], [-8.48, -1.23, 31.0]], "largest_force_eV_per_A": 0.012}, "run_times": ["structure search with the learned potential PET-MAD and D3 (252 atoms): 605 s on 16 vCPUs (AMD EPYC).", "r²SCAN+rVV10 potentials and edges of a bulk crystal in our DFT code, 2 runs (2 to 3 atoms): 5 to 12 s each on 16 vCPUs (AMD EPYC).", "HSE06 band edges of a bulk crystal in our DFT code, 2 runs (2 to 3 atoms): 4 to 8 s each on 16 vCPUs (AMD EPYC).", "r²SCAN+rVV10 relaxation of a slab in our DFT code, 3 runs (120 to 252 atoms): 57 to 435 s each on 16 vCPUs (AMD EPYC).", "r²SCAN+rVV10 single point of a slab in our DFT code, 3 runs (120 to 252 atoms): 33 to 255 s each on 16 vCPUs (AMD EPYC)."]}